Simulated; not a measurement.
{"series": "Thermal ALD from Ni(PF3)4 and SiH4 and then H2", "what_changes": "the film or its face", "about": "These values are gathered from the members' own records, and the series may have further members that aren't given here. A pair of members is compared in the methods that have both. The methods disagree on it if two put it in opposite orders, each by more than any stated margin, and it's otherwise too close to tell if one is within that margin. Signs are counted likewise. A percentage is null where the mean size is within the margin. Agreement between methods doesn't show that they're right.", "quantities": [{"quantity": "the width of the film's window of self-limited growth up to 400 °C, in K (25 for each temperature in it)", "methods_and_checks": ["Our own mean-field simulations of thermal ALD on one face of the film, every 25 °C from 50 to 650 °C, with rate constants from plane-wave DFT: rev-vdW-DF2's structures and vibrations, and each functional's single points. Doses are 10 Pa of the precursor for 2 s and 100 Pa of each co-reactant for 10 s. optB88-vdW is close kin to rev-vdW-DF2, and RPBE has no dispersion, which can give a molecule a false barrier to landing. The model has only the film's own surface and buries free carbon only where a quantity says so, so it can miss the decomposition that ends a real window. It assumes that by-products never return, so that an uphill cycle can run, that a dose of Si or B limits itself, and that just one layer of a compound film can react in a cycle, and mixes freely. It also assumes that H and a co-reactant's own species don't crowd the precursor's, though in DFT's layers they do. Many windows rest on that, so a note gives rev-vdW-DF2's value with shared crowding where it differs. Each cycle has its own list of steps, whose choice can change a carbon-bearing precursor's growth hundreds of times, and decide whether there is any. A full layer can jam, since a step's products need their whole size in it, which can give a false lack of growth. Growth can be very sensitive to those sizes: making one residue 7% smaller cut one cycle's a hundredfold, and giving fragments that differ only in H their own sizes, in place of one, moved some onsets by over 200 K, in several functionals alike. Growth counts as the film's where it's near its composition, the precursor doesn't go on depositing with its residues, and no one foreign solid stays favoured, with over one atom a nm² of its foreign elements on the face, through all the doses (in unlimited growth, the precursor's) of the last cycle, or of most of the last ones where they swing. One usually is after some dose, so a real film may be impure. Growth doesn't count as self-limited where a longer dose of the precursor, or of a co-reactant with Al or Zn, was found to raise the deposit steeply, to several layers. All four functionals put every checked deposition from a halide, a carbonyl or RuO4 too far uphill, by about half of its enthalpy's mean size, so a lack of growth, or etching, may be false even where they agree. This model missed our pass mark against published processes (70% of each outcome right, and temperatures within 50 K, better than guessing their median and 75% in order). So did an earlier version, whose cases guided its changes. It ran at its own doses, on flat faces, and is fitted to no case, but wasn't built blind to any. Growth counted, self-limited or not, at any temperature that the paper tried, unless one foreign solid stayed favoured. The figures are rev-vdW-DF2's. Its new cases are too few for a pass. Of 6 processes that grew the metal, it grew it in 3, but all of those are just old cases with one more dose. In 6 that grew an oxide or a nitride, it grew no metal, but nothing else either. For 7 precursors, its temperatures of decomposition were a mean 219 K from the published ones (42% of the absolute temperature; +162 K with its sign), or 120 K (23%; +40 K) if their carbon can become graphite, against 85 K for guessing their median. Many of the published ones are only upper bounds, and one is disputed. On the old cases, which are no test of the changes, it grew the metal in 19 of the 24 that did (RPBE in 4, and rev-vdW-DF2 in 2 if every adsorbate crowds every other), and wrongly in 3 of the 11 that didn't. It was off by 78 K (16%; +58 K) in 18 lowest reported temperatures of growth, against 47 K for guessing, and by 267 K (50%; +255 K) in 8 of decomposition, or 126 K (24%; +37 K) with graphite, against 86 K. Temperatures outside 50 to 650 °C count as those ends, and without graphite 9 of the 15 precursors didn't decompose below 650 °C. Most of the processes that grew the metal burn the ligands of Ru, Rh or Ir, and none confirms the model's growth from a chloride, or of a silicide or an aluminide. The model also missed our pass mark on published processes for Co, Cu, Ni, Pt, W and four nitrides, with no silicide or aluminide among them. They were listed beforehand, but the model was then changed after runs on closely related cycles, and a few weren't calculated. In rev-vdW-DF2 it grew the metal in 13 of 15 that did (7 if every adsorbate crowds every other, and 4 in RPBE), though two of those were only a Cu precursor's own decomposition. The count stayed at 13 until more of nitrogen's steps were added, which made it 14, but that came after these results had been seen, so the gain is no test. It grew the metal in just 2 of 12 more that had been set aside as poorer tests. It grew a conducting nitride in 2 of 10 that did, and only from 450 °C. Of 28 that gave an oxide, another nitride or nothing, it wrongly grew the conductor in 11 (4 with that crowding), and nothing in 14. With O₂ or O₃ as the only co-reactant, all 12 processes of Co, Cu, Ni and W really gave oxides, but it gave the metal in 7. It was off by a mean 122 K (23% of the absolute temperature; +89 K with its sign) in 11 lowest reported temperatures of growth, most of all on the nitrides, against 79 K for guessing their median. In 11 temperatures of decomposition, many only bounds and none on Cu or Ni, it was off by 264 K (51%; +264 K), or 135 K (26%; +84 K) with graphite, against 66 K. Those figures count as 650 °C the 2 that didn't grow below that, and the 7 that didn't decompose (1 with graphite)."], "members": [{"member": "NiSi(010)", "rev-vdW-DF2": 0.0, "r²SCAN+rVV10": 0.0, "optB88-vdW": 0.0, "RPBE": 0.0}, {"member": "NiSi(111)", "rev-vdW-DF2": 0.0, "r²SCAN+rVV10": 0.0, "optB88-vdW": 0.0, "RPBE": 0.0}, {"member": "NiSi₂(111)", "rev-vdW-DF2": 0.0, "r²SCAN+rVV10": 0.0, "optB88-vdW": 0.0, "RPBE": 0.0}, {"member": "δ-Ni₂Si(100)", "note": "Any metal from the precursor by itself grows at this compound face's rates, though it would soon cover the face, so such growth may be false. Growth counts as self-limited at 125 °C in optB88-vdW, though it's unlimited at a lower temperature. Only thresholds tell the two apart, so it may still rise in step with the dose. Near or below the simulated amounts of Si*, DFT's layers rebuild the face or react, so their saturation is unsure, and a real face may go on reacting.", "rev-vdW-DF2": 0.0, "r²SCAN+rVV10": 0.0, "optB88-vdW": 0.0, "RPBE": 0.0}], "agreement": {"margin": 25.0, "all methods but RPBE": {"on_each_member's_sign": {"agree": 0, "disagree": 0, "too_close_to_tell": 4}, "on_each_pair's_order": {"agree": 0, "disagree": 0, "too_close_to_tell": 6}}, "all methods": {"on_each_member's_sign": {"agree": 0, "disagree": 0, "too_close_to_tell": 4}, "on_each_pair's_order": {"agree": 0, "disagree": 0, "too_close_to_tell": 6}}, "r²SCAN+rVV10 against rev-vdW-DF2": {"on_each_member's_sign": {"agree": 0, "disagree": 0, "too_close_to_tell": 4}, "on_each_pair's_order": {"agree": 0, "disagree": 0, "too_close_to_tell": 6}, "mean_difference": 0.0, "mean_absolute_difference_as_percent_of_the_mean_size": null, "mean_absolute_difference_in_changes_between_members_as_percent_of_their_mean_size": null}, "optB88-vdW against rev-vdW-DF2": {"on_each_member's_sign": {"agree": 0, "disagree": 0, "too_close_to_tell": 4}, "on_each_pair's_order": {"agree": 0, "disagree": 0, "too_close_to_tell": 6}, "mean_difference": 0.0, "mean_absolute_difference_as_percent_of_the_mean_size": null, "mean_absolute_difference_in_changes_between_members_as_percent_of_their_mean_size": null}, "RPBE against rev-vdW-DF2": {"on_each_member's_sign": {"agree": 0, "disagree": 0, "too_close_to_tell": 4}, "on_each_pair's_order": {"agree": 0, "disagree": 0, "too_close_to_tell": 6}, "mean_difference": 0.0, "mean_absolute_difference_as_percent_of_the_mean_size": null, "mean_absolute_difference_in_changes_between_members_as_percent_of_their_mean_size": null}}}]}